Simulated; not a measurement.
{"material": "Fm-3m Rb₂PtCl₆(111) on C2/m MnPS₃(001)", "family": "junctions of semiconductors and insulators", "design": {"substrate": "MnPS3", "film": "Rb2PtCl6", "fit": 1}, "method": "One abrupt interface between two stoichiometric slabs in vacuum, at 0 K, with the film strained to the substrate. Indices are on the axes of each space group's standard setting. Each crystal was relaxed beforehand in r²SCAN+rVV10 in VASP. The learned potential PET-MAD ranked its faces and endings, and with D3 chose the arrangement, and but for magnetic metals and some other magnets set the film's thinning and inner displacements and each slab's far face, which DFT holds as they are. r²SCAN+rVV10 in our DFT code (PAW, 480 eV, dipole correction) relaxed up to 6 Å on each side of the interface, and the same atoms of each slab alone, for up to three pairs of endings. The values are those of the pair with the highest work of separation less the cost of its two cuts, which is the potential's less what the bare slabs gain in DFT. Band edges are those of the unstrained bulk crystals in HSE06, plus any spin–orbit shift from r²SCAN in VASP, lined up by the atoms' potentials in each slab's middle, and followed to the interface along any field there.", "check_against_measurements": {"summary": "The valence offsets were compared with published measurements on 103 pairs, whatever face was measured, and the conduction offsets on 40, many of them derived from measured gaps. They were 0.91 and 0.93 eV off (root mean square). Half of the valence offsets were within 0.38 eV, but 19 missed by over 1 eV, and the worst by 3.9 eV. Sorted afterwards, those with a face that is said to be made neutral by a partly filled plane, or with a warning of a field, did no better than predicting no change, and those with a gap of over 6 eV were about 1.2 eV off. The work and the dipole are unchecked. About a fifth of the library was added after this comparison: most of its magnets, ordered alloys and semimetals, every crystal of over 24 atoms, and those with Pr, Nd or a noble gas.", "properties": {"valence offset": {"bar": "missed, with a mean error in a change of 0.92 eV, against a bar of 0.35 and 1.76 for predicting no change", "least_change_taken_as_resolved": "0.95 eV"}, "conduction offset": {"bar": "missed, with a mean error in a change of 0.70 eV, against a bar of 0.35 and 1.42 for predicting no change", "least_change_taken_as_resolved": "0.95 eV"}}}, "known_limit": "Our DFT code often warns that a k-mesh, which is shifted off Γ, lacks the crystal's symmetry. For 107 bulk crystals with that warning, the HSE06 gaps were within 0.1 eV of VASP's. Its effect on the slabs is untested.", "warnings": ["HSE06 can miss a magnet's gap by over 1 eV. It makes those of iron(III)'s and chromium(III)'s oxides too wide, and those of manganese(II)'s compounds too narrow.", "Nothing tests how far the two crystals would react in time, or whether this interface could be grown. Other faces, endings or oxygen contents can give very different values."], "substrate": {"formula": "MnPS3", "space_group": "C2/m", "lattice_lengths_A": [6.027, 10.438, 6.794], "face": "(001)", "cells_in_the_ending": 1, "outer_planes_before_relaxing": "S₃, P at 0.5 Å, Mn₂ at 1.6 Å, P at 2.7 Å", "on_the_relaxed_bare_face": "each element's outermost atom lies at a depth of 0.0 Å for S, 0.5 Å for P and 1.6 Å for Mn", "space_group_note": "The group is that without the spins. The cell was relaxed in a magnetic order of lower symmetry.", "hse06_gap_eV": 2.99, "r2scan_rvv10_gap_without_spin_orbit_coupling_eV": 1.91, "spin_orbit_coupling_included": false, "bare_ionisation_energy_eV": 6.69, "bare_electron_affinity_eV": 3.7}, "film": {"formula": "Rb2PtCl6", "space_group": "Fm-3m", "lattice_lengths_A": [9.836, 9.836, 9.836], "face": "(111)", "cells_in_the_ending": 1, "outer_planes_before_relaxing": "RbCl₃, Pt at 1.4 Å, RbCl₃ at 2.8 Å", "on_the_relaxed_bare_face": "each element's outermost atom lies at a depth of 0.0 Å for Cl, 0.1 Å for Rb and 1.3 Å for Pt", "note": "The lattice lengths are the unstrained crystal's, and the bare levels the strained film's.", "hse06_gap_eV": 3.02, "r2scan_rvv10_gap_without_spin_orbit_coupling_eV": 2.03, "spin_orbit_coupling_included": true, "bare_ionisation_energy_eV": 7.38, "bare_electron_affinity_eV": 4.36}, "fit": "3 cells of Rb₂PtCl₆(111) on 4 of MnPS₃(001), with [1-21] along [1-10], in 125.8 Å² and 228 atoms; the film is strained by +0.1% and +0.1% in the plane and +0.1% along its normal", "values": {"valence_offset_eV": -0.73, "conduction_offset_eV": -0.7, "work_of_separation_J_per_m2": 0.25, "shortest_distance_across_A": 3.67, "interface_dipole_eV": -0.04, "alignment": "staggered (type II), with the lower conduction edge in Rb₂PtCl₆ and the higher valence edge in MnPS₃"}, "standard_errors": {}, "definitions": {"valence_offset_eV": "The film's valence edge less the substrate's.", "conduction_offset_eV": "The film's conduction edge less the substrate's.", "work_of_separation_J_per_m2": "The energy to part the interface into two relaxed slabs, with the film still strained.", "shortest_distance_across_A": "The shortest distance between an atom of the substrate and one of the film.", "interface_dipole_eV": "How far joining raises the film's levels against the substrate's, from where a common vacuum level puts them."}, "search": ["the learned potential PET-MAD, with D3's dispersion, relaxed 32 placings, and has a work of separation of 0.24 J/m² for this one", "MnPS₃ ends, before relaxing and in one cell of its face, in S₃, P at 0.5 Å, Mn₂ at 1.6 Å, P at 2.7 Å", "Rb₂PtCl₆ ends, before relaxing and in one cell of its face, in RbCl₃, Pt at 1.4 Å, RbCl₃ at 2.8 Å", "the potential has no spin, and was given Mg in place of Mn", "in the search, magnetic MnPS₃ kept its bulk's structure throughout"], "other_endings": [], "bonding": "shortest distance across 3.67 Å (Cl–S, the film's atom first); contacts within 1.17 times their covalent radii and 0.7 Å of both atoms' shortest: Rb–S 6.4 per nm² at 3.75–3.79 Å", "magnetism": ["bulk MnPS₃ is antiferromagnetic, with 4.4 µB on Mn, which came lowest from 10 collinear starts in VASP's r²SCAN before it was relaxed, though another nearly ties with it; longer and non-collinear orders weren't tried, and the real crystal's may differ", "in our DFT code's spheres, which differ from VASP's, its magnetic atoms nearest the interface have 4.3 µB on Mn, against 4.3 µB on Mn at the bare face; inside the slab they have 4.3 µB on Mn", "MnPS₃'s cells are counted as magnetic ones, and its slab's moments needn't cancel", "with spins started as in the bulk, the joined cell has 0.0 µB, and its parts 0.0"], "moments_of_the_structures_atoms_bohr_magnetons": [0.0, -0.0, -0.0, 0.0, 4.33, -4.33, -0.0, 0.0, 0.0, -0.0, -0.0, 0.0, -0.0, 0.0, 4.33, -4.33, -0.0, 0.0, 0.0, -0.0, -0.0, 0.0, -0.0, -0.0, 4.33, -4.33, 0.0, -0.0, -0.0, 0.0, 0.0, -0.0, -0.0, -0.0, 4.33, -4.33, -0.0, 0.0, 0.0, -0.0, -0.0, 0.0, -0.0, 0.0, 4.33, -4.33, 0.0, 0.0, 0.0, -0.0, -0.0, -0.0, -0.0, -0.0, 4.34, -4.33, -0.0, 0.0, 0.0, 0.0, 0.0, -0.0, -0.0, -0.0, 4.33, -4.33, 0.0, 0.0, 0.0, -0.0, -0.0, 0.0, -0.0, 0.0, 4.33, -4.33, -0.0, 0.0, 0.0, -0.0, -0.0, 0.0, -0.0, 0.0, 4.33, -4.33, 0.0, 0.0, -0.0, 0.0, 0.0, -0.0, -0.0, -0.0, 4.33, -4.33, 0.0, 0.0, 0.0, -0.0, -0.0, 0.0, -0.0, -0.0, 4.33, -4.33, -0.0, 0.0, 0.0, -0.0, 0.0, 0.0, 0.0, -0.0, 4.33, -4.34, -0.0, 0.0, -0.0, -0.0, -0.0, -0.0, -0.0, -0.0, -0.0, -0.0, -0.0, -0.0, 0.0, 0.0, -0.0, -0.0, -0.0, -0.0, -0.0, -0.0, -0.0, 0.0, 0.0, -0.0, -0.0, -0.0, -0.0, -0.0, -0.0, -0.0, 0.0, 0.0, 0.0, 0.0, -0.0, -0.0, 0.0, 0.0, -0.0, 0.0, -0.0, -0.0, 0.0, -0.0, -0.0, -0.0, 0.0, -0.0, 0.0, 0.0, -0.0, -0.0, 0.0, -0.0, -0.0, -0.0, -0.0, 0.0, 0.0, -0.0, -0.0, -0.0, -0.0, -0.0, -0.0, -0.0, 0.0, -0.0, 0.0, -0.0, 0.0, 0.0, -0.0, -0.0, -0.0, 0.0, 0.0, 0.0, 0.0, -0.0, -0.0, -0.0, -0.0, -0.0, 0.0, 0.0, -0.0, -0.0, -0.0, -0.0, -0.0, -0.0, -0.0, 0.0, 0.0, 0.0, 0.0, 0.0, 0.0, 0.0, 0.0, 0.0, 0.0, 0.0, -0.0, -0.0, 0.0, 0.0, 0.0, 0.0, 0.0, -0.0], "structure": {"cell_A": [[6.027, -10.438, 0.0], [12.055, 0.0, 0.0], [0.0, 0.0, 53.76]], "symbols": "S S S P Mn Mn P S S S S S S P Mn Mn P S S S S S S P Mn Mn P S S S S S S P Mn Mn P S S S S S S P Mn Mn P S S S S S S P Mn Mn P S S S S S S P Mn Mn P S S S S S S P Mn Mn P S S S S S S P Mn Mn P S S S S S S P Mn Mn P S S S S S S P Mn Mn P S S S S S S P Mn Mn P S S S Rb Cl Cl Cl Pt Cl Cl Cl Rb Rb Cl Cl Cl Pt Cl Cl Cl Rb Rb Cl Cl Cl Pt Cl Cl Cl Rb Rb Cl Cl Cl Pt Cl Cl Cl Rb Rb Cl Cl Cl Pt Cl Cl Cl Rb Rb Cl Cl Cl Pt Cl Cl Cl Rb Rb Cl Cl Cl Pt Cl Cl Cl Rb Rb Cl Cl Cl Pt Cl Cl Cl Rb Rb Cl Cl Cl Pt Cl Cl Cl Rb Rb Cl Cl Cl Pt Cl Cl Cl Rb Rb Cl Cl Cl Pt Cl Cl Cl Rb Rb Cl Cl Cl Pt Cl Cl Cl Rb", "substrate_atoms": 120, "positions_from_the_learned_potential_A": [[6.05, -1.7, 7.3], [3.03, -3.52, 7.3], [6.12, -5.22, 7.3], [8.08, -5.22, 7.82], [2.05, -1.74, 8.91], [5.07, -3.48, 8.91], [5.06, -0.0, 10.01], [1.0, -0.0, 10.52], [7.1, -3.52, 10.53], [4.09, -1.7, 10.53], [2.01, -1.7, 13.79], [5.02, -3.52, 13.79], [8.11, -5.22, 13.8], [4.04, -5.22, 14.31], [4.04, -1.74, 15.41], [7.05, -3.48, 15.41], [1.02, -0.0, 16.51], [2.98, -0.0, 17.02], [3.06, -3.52, 17.03], [6.07, -1.7, 17.03], [3.99, -1.7, 20.29], [7.01, -3.52, 20.29], [4.07, -5.22, 20.3], [6.03, -5.22, 20.81], [6.03, -1.74, 21.91], [3.01, -3.48, 21.91], [3.01, -0.0, 23.0], [4.97, -0.0, 23.52], [5.05, -3.52, 23.52], [2.03, -1.7, 23.52], [12.07, -1.7, 7.3], [9.06, -3.52, 7.3], [12.15, -5.22, 7.3], [14.11, -5.22, 7.82], [8.08, -1.74, 8.91], [11.09, -3.48, 8.91], [11.09, -0.0, 10.01], [7.02, -0.0, 10.52], [13.13, -3.52, 10.53], [10.11, -1.7, 10.53], [8.03, -1.7, 13.79], [11.05, -3.52, 13.79], [14.14, -5.22, 13.8], [10.07, -5.22, 14.31], [10.07, -1.74, 15.41], [13.08, -3.48, 15.41], [7.05, -0.0, 16.51], [9.01, -0.0, 17.02], [9.09, -3.52, 17.03], [12.1, -1.7, 17.03], [10.02, -1.7, 20.29], [13.03, -3.52, 20.29], [10.1, -5.22, 20.3], [12.06, -5.22, 20.81], [12.05, -1.74, 21.91], [9.04, -3.48, 21.91], [9.04, -0.0, 23.0], [11.0, -0.0, 23.52], [11.08, -3.52, 23.52], [8.06, -1.7, 23.52], [9.06, -6.92, 7.3], [6.05, -8.74, 7.3], [3.11, 0.0, 7.3], [5.07, 0.0, 7.82], [5.07, -6.96, 8.91], [8.08, -8.69, 8.91], [8.08, -5.22, 10.01], [4.01, -5.22, 10.52], [10.11, -8.74, 10.53], [7.1, -6.92, 10.53], [5.02, -6.92, 13.79], [8.03, -8.74, 13.79], [5.1, 0.0, 13.8], [1.03, 0.0, 14.31], [7.05, -6.96, 15.41], [10.07, -8.69, 15.41], [4.04, -5.22, 16.51], [6.0, -5.22, 17.02], [6.07, -8.74, 17.03], [9.09, -6.92, 17.03], [7.01, -6.92, 20.29], [10.02, -8.74, 20.29], [1.06, 0.0, 20.3], [3.02, 0.0, 20.81], [9.04, -6.96, 21.91], [6.03, -8.69, 21.91], [6.02, -5.22, 23.0], [7.99, -5.22, 23.52], [8.06, -8.74, 23.52], [5.05, -6.92, 23.52], [15.09, -6.92, 7.3], [12.07, -8.74, 7.3], [9.14, 0.0, 7.3], [11.1, 0.0, 7.82], [11.09, -6.96, 8.91], [14.11, -8.69, 8.91], [14.1, -5.22, 10.01], [10.04, -5.22, 10.52], [16.14, -8.74, 10.53], [13.13, -6.92, 10.53], [11.05, -6.92, 13.79], [14.06, -8.74, 13.79], [11.12, 0.0, 13.8], [7.06, 0.0, 14.31], [13.08, -6.96, 15.41], [16.09, -8.69, 15.41], [10.06, -5.22, 16.51], [12.03, -5.22, 17.02], [12.1, -8.74, 17.03], [15.12, -6.92, 17.03], [13.03, -6.92, 20.29], [16.05, -8.74, 20.29], [7.08, 0.0, 20.3], [9.04, 0.0, 20.81], [15.07, -6.96, 21.91], [12.05, -8.69, 21.91], [12.05, -5.22, 23.0], [14.01, -5.22, 23.52], [14.09, -8.74, 23.52], [11.08, -6.92, 23.52], [6.05, -5.21, 46.35], [12.18, -5.22, 46.46], [9.03, -3.39, 46.46], [9.02, -7.04, 46.46], [8.07, -8.69, 45.12], [3.94, -5.21, 43.75], [7.11, -7.06, 43.75], [7.13, -3.38, 43.75], [10.08, -5.22, 43.65], [8.06, -8.69, 40.81], [8.17, -5.23, 40.73], [11.04, -6.86, 40.74], [11.02, -3.55, 40.73], [10.08, -5.22, 39.39], [11.98, -5.21, 38.05], [9.11, -3.57, 38.05], [9.14, -6.87, 38.05], [6.06, -5.22, 37.97], [10.07, -5.21, 35.13], [4.15, -5.23, 35.05], [7.02, -6.86, 35.05], [7.0, -3.55, 35.05], [6.06, -5.22, 33.71], [7.97, -5.21, 32.36], [5.09, -3.57, 32.36], [5.12, -6.87, 32.36], [8.07, -8.7, 32.28], [6.06, -5.21, 29.44], [12.19, -5.22, 29.36], [9.02, -3.37, 29.35], [9.01, -7.05, 29.36], [8.07, -8.7, 27.99], [3.94, -5.21, 26.64], [7.11, -7.04, 26.65], [7.11, -3.38, 26.65], [10.06, -5.22, 26.72], [12.08, -8.69, 46.35], [6.16, -8.7, 46.46], [15.05, -6.87, 46.46], [9.02, -0.08, 46.46], [8.07, -1.73, 45.12], [9.96, -8.69, 43.75], [7.11, -0.1, 43.75], [13.15, -6.86, 43.75], [16.1, -8.7, 43.65], [8.06, -1.73, 40.81], [14.2, -8.71, 40.73], [17.07, -10.34, 40.74], [4.99, -7.03, 40.73], [16.1, -8.69, 39.39], [5.96, -8.69, 38.05], [15.14, -7.05, 38.05], [15.16, -10.35, 38.05], [12.09, -8.7, 37.97], [16.1, -8.69, 35.13], [10.18, -8.71, 35.05], [13.05, -10.34, 35.05], [13.03, -7.03, 35.05], [12.09, -8.69, 33.71], [13.99, -8.69, 32.36], [11.12, -7.05, 32.36], [11.15, -10.35, 32.36], [8.07, -1.74, 32.28], [12.09, -8.69, 29.44], [6.17, -8.7, 29.36], [15.04, -6.85, 29.35], [9.01, -0.09, 29.36], [8.07, -1.73, 27.99], [9.98, -8.7, 26.66], [7.11, -0.07, 26.66], [13.12, -6.87, 26.66], [16.11, -8.68, 26.72], [12.08, -1.73, 46.35], [6.16, -1.74, 46.46], [9.03, -10.34, 46.46], [2.99, -3.56, 46.46], [14.1, -5.21, 45.12], [9.96, -1.73, 43.75], [13.14, -3.58, 43.75], [7.13, -10.34, 43.75], [4.05, -1.74, 43.65], [14.09, -5.21, 40.81], [2.14, -1.75, 40.73], [5.01, -3.39, 40.74], [4.99, -0.08, 40.73], [4.05, -1.74, 39.39], [5.96, -1.73, 38.05], [3.08, -0.09, 38.05], [3.11, -3.39, 38.05], [12.09, -1.74, 37.97], [4.05, -1.73, 35.13], [10.18, -1.75, 35.05], [13.05, -3.39, 35.05], [0.97, -0.08, 35.05], [12.09, -1.74, 33.71], [1.94, -1.73, 32.36], [11.12, -0.09, 32.36], [11.15, -3.39, 32.36], [14.09, -5.22, 32.28], [12.08, -1.73, 29.44], [6.17, -1.74, 29.36], [9.01, -10.34, 29.36], [2.98, -3.57, 29.35], [14.09, -5.21, 27.99], [9.98, -1.73, 26.66], [13.12, -3.56, 26.66], [7.11, -10.36, 26.66], [4.05, -1.74, 26.72]], "relaxed_positions_A": [[6.05, -1.7, 7.3], [3.03, -3.52, 7.3], [6.12, -5.22, 7.3], [8.08, -5.22, 7.82], [2.05, -1.74, 8.91], [5.07, -3.48, 8.91], [5.06, 0.0, 10.01], [1.0, 0.0, 10.52], [7.1, -3.52, 10.53], [4.09, -1.7, 10.53], [2.01, -1.7, 13.79], [5.02, -3.52, 13.79], [8.11, -5.22, 13.8], [4.04, -5.22, 14.31], [4.04, -1.74, 15.41], [7.05, -3.48, 15.41], [1.02, 0.0, 16.51], [2.98, 0.0, 17.02], [3.06, -3.52, 17.03], [6.07, -1.7, 17.03], [4.0, -1.7, 20.29], [7.01, -3.52, 20.29], [4.07, -5.22, 20.3], [6.03, -5.22, 20.81], [6.03, -1.74, 21.9], [3.01, -3.48, 21.9], [3.01, 0.01, 23.0], [4.97, -0.0, 23.53], [5.04, -3.52, 23.52], [2.04, -1.7, 23.53], [12.07, -1.7, 7.3], [9.06, -3.52, 7.3], [12.15, -5.22, 7.3], [14.11, -5.22, 7.82], [8.08, -1.74, 8.91], [11.09, -3.48, 8.91], [11.09, 0.0, 10.01], [7.02, 0.0, 10.52], [13.13, -3.52, 10.53], [10.11, -1.7, 10.53], [8.03, -1.7, 13.79], [11.05, -3.52, 13.79], [14.14, -5.22, 13.8], [10.07, -5.22, 14.31], [10.07, -1.74, 15.41], [13.08, -3.48, 15.41], [7.05, 0.0, 16.51], [9.01, 0.0, 17.02], [9.09, -3.52, 17.03], [12.1, -1.7, 17.03], [10.03, -1.7, 20.29], [13.03, -3.52, 20.29], [10.09, -5.22, 20.3], [12.05, -5.22, 20.8], [12.05, -1.74, 21.91], [9.04, -3.47, 21.9], [9.03, -0.01, 23.0], [11.0, 0.0, 23.53], [11.07, -3.53, 23.53], [8.06, -1.71, 23.52], [9.06, -6.92, 7.3], [6.05, -8.74, 7.3], [3.11, 0.0, 7.3], [5.07, 0.0, 7.82], [5.07, -6.96, 8.91], [8.08, -8.69, 8.91], [8.08, -5.22, 10.01], [4.01, -5.22, 10.52], [10.11, -8.74, 10.53], [7.1, -6.92, 10.53], [5.02, -6.92, 13.79], [8.03, -8.74, 13.79], [5.1, 0.0, 13.8], [1.03, 0.0, 14.31], [7.05, -6.96, 15.41], [10.07, -8.69, 15.41], [4.04, -5.22, 16.51], [6.0, -5.22, 17.02], [6.07, -8.74, 17.03], [9.09, -6.92, 17.03], [7.01, -6.92, 20.29], [10.03, -8.74, 20.29], [1.05, -0.01, 20.3], [3.02, -0.0, 20.8], [9.04, -6.97, 21.9], [6.03, -8.7, 21.9], [6.03, -5.22, 23.02], [7.99, -5.22, 23.52], [8.06, -8.73, 23.52], [5.04, -6.92, 23.52], [15.09, -6.92, 7.3], [12.07, -8.74, 7.3], [9.14, 0.0, 7.3], [11.1, 0.0, 7.82], [11.09, -6.96, 8.91], [14.11, -8.69, 8.91], [14.1, -5.22, 10.01], [10.04, -5.22, 10.52], [16.14, -8.74, 10.53], [13.13, -6.92, 10.53], [11.05, -6.92, 13.79], [14.06, -8.74, 13.79], [11.12, 0.0, 13.8], [7.06, 0.0, 14.31], [13.08, -6.96, 15.41], [16.09, -8.69, 15.41], [10.06, -5.22, 16.51], [12.03, -5.22, 17.02], [12.1, -8.74, 17.03], [15.12, -6.92, 17.03], [13.03, -6.92, 20.29], [16.05, -8.74, 20.29], [7.08, 0.01, 20.3], [9.05, 0.0, 20.8], [15.06, -6.96, 21.9], [12.05, -8.69, 21.91], [12.07, -5.22, 23.0], [14.03, -5.22, 23.51], [14.09, -8.74, 23.53], [11.07, -6.91, 23.53], [6.05, -5.21, 46.32], [12.18, -5.22, 46.43], [9.02, -3.38, 46.44], [9.02, -7.03, 46.43], [8.07, -8.69, 45.09], [3.93, -5.21, 43.72], [7.11, -7.06, 43.72], [7.12, -3.38, 43.72], [10.08, -5.21, 43.62], [8.06, -8.69, 40.79], [8.17, -5.22, 40.71], [11.04, -6.86, 40.71], [11.02, -3.55, 40.71], [10.07, -5.21, 39.36], [11.98, -5.21, 38.02], [9.11, -3.57, 38.02], [9.14, -6.87, 38.02], [6.06, -5.22, 37.94], [10.07, -5.21, 35.1], [4.15, -5.22, 35.03], [7.02, -6.86, 35.03], [7.0, -3.55, 35.02], [6.06, -5.21, 33.68], [7.96, -5.21, 32.34], [5.09, -3.57, 32.34], [5.12, -6.87, 32.34], [8.07, -8.69, 32.26], [6.06, -5.21, 29.43], [12.19, -5.22, 29.36], [9.02, -3.38, 29.35], [9.01, -7.05, 29.35], [8.07, -8.7, 27.99], [3.94, -5.21, 26.65], [7.11, -7.05, 26.66], [7.11, -3.38, 26.66], [10.05, -5.22, 26.72], [12.08, -8.69, 46.32], [6.15, -8.7, 46.43], [15.05, -6.86, 46.44], [9.02, -0.07, 46.43], [8.07, -1.73, 45.09], [9.96, -8.69, 43.72], [7.11, -0.1, 43.72], [13.15, -6.86, 43.72], [16.1, -8.69, 43.62], [8.06, -1.73, 40.79], [14.19, -8.7, 40.71], [17.06, -10.34, 40.71], [4.99, -7.03, 40.71], [16.1, -8.69, 39.36], [5.96, -8.69, 38.02], [15.14, -7.05, 38.02], [15.16, -10.35, 38.02], [12.08, -8.69, 37.94], [16.1, -8.69, 35.1], [10.18, -8.7, 35.03], [13.05, -10.34, 35.03], [13.02, -7.03, 35.02], [12.08, -8.69, 33.68], [13.99, -8.69, 32.34], [11.12, -7.05, 32.34], [11.14, -10.35, 32.34], [8.07, -1.74, 32.26], [12.08, -8.69, 29.43], [6.16, -8.7, 29.35], [15.04, -6.86, 29.35], [9.01, -0.09, 29.36], [8.07, -1.73, 27.99], [9.98, -8.7, 26.66], [7.11, -0.07, 26.67], [13.12, -6.87, 26.66], [16.11, -8.68, 26.72], [12.08, -1.73, 46.32], [6.15, -1.74, 46.43], [9.02, -10.34, 46.44], [2.99, -3.55, 46.43], [14.09, -5.21, 45.09], [9.96, -1.73, 43.72], [13.14, -3.58, 43.72], [7.12, -10.34, 43.72], [4.05, -1.74, 43.62], [14.09, -5.21, 40.79], [2.14, -1.75, 40.71], [5.01, -3.38, 40.71], [4.99, -0.07, 40.71], [4.05, -1.73, 39.36], [5.96, -1.73, 38.02], [3.08, -0.09, 38.02], [3.11, -3.39, 38.02], [12.08, -1.74, 37.94], [4.04, -1.73, 35.1], [10.18, -1.75, 35.03], [13.05, -3.38, 35.03], [0.97, -0.07, 35.02], [12.08, -1.73, 33.68], [1.94, -1.73, 32.34], [11.12, -0.09, 32.34], [11.14, -3.39, 32.34], [14.09, -5.22, 32.26], [12.08, -1.73, 29.43], [6.16, -1.74, 29.35], [9.02, -10.34, 29.36], [2.98, -3.57, 29.35], [14.08, -5.21, 27.99], [9.98, -1.73, 26.66], [13.12, -3.56, 26.66], [7.11, -10.36, 26.67], [4.05, -1.75, 26.72]], "largest_force_eV_per_A": 0.03}, "run_times": ["structure search with the learned potential PET-MAD and D3 (228 atoms): 348 s on 16 vCPUs (AMD EPYC).", "r²SCAN+rVV10 potentials and edges of a bulk crystal in our DFT code, 2 runs (9 to 10 atoms): 17 to 22 s each on 16 vCPUs (AMD EPYC, Intel Xeon).", "HSE06 band edges of a bulk crystal in our DFT code, 2 runs (9 to 10 atoms): 9 to 52 s each on 16 vCPUs (AMD EPYC).", "r²SCAN+rVV10 relaxation of a slab in our DFT code (228 atoms): 715 s on 60 vCPUs (Intel Xeon).", "r²SCAN+rVV10 single point of a slab in our DFT code (228 atoms): 183 s on 60 vCPUs (Intel Xeon).", "r²SCAN+rVV10 relaxation of a slab in our DFT code, 2 runs (108 to 120 atoms): 111 to 146 s each on 16 vCPUs (AMD EPYC, Intel Xeon).", "r²SCAN+rVV10 single point of a slab in our DFT code, 2 runs (108 to 120 atoms): 97 to 113 s each on 16 vCPUs (AMD EPYC, Intel Xeon)."]}